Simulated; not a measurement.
{"formula": "La5Pd2O12", "space_group": "C2/m", "property": "dielectric response", "method": {"name": "PBEsol+U (U = 3.5 eV on Pd) perturbation theory, at 0 K", "program": "dft", "known_error": "In our tests of PBEsol on magnetic insulators, nearly all with a U, the electronic permittivity was typically 17% above the measured one (17 crystals, whose mean errors ran from 5 to 40%), and the static one typically 15% off, mostly too high, and at worst by about 43% (19, many measured at room temperature), but no tested crystal had a moment on a 4d or 5d metal."}, "notes": ["HSE06, or a U, can also open a gap in a crystal that is really a metal, and an insulator's response then doesn't apply to it.", "The remaining notes are on the crystal's structure and ground state.", "Without a U, r²SCAN can turn an insulating oxide or halide with moments into a metal.", "r²SCAN can give a metal moments that are too large, or that the real one lacks, and can choose the wrong order."], "caution": "Some of these results are doubtful; see the notes after them.", "values": {"static_permittivity": null, "electronic_permittivity": null, "ionic_permittivity": null, "refractive_index": null, "principal_refractive_indices": null, "birefringence": null, "reflectance_below_the_gap": null, "electronic_polarisability_Å3_per_formula_unit": null, "static_permittivity_tensor": null, "electronic_permittivity_tensor": null, "born_charges_e": null, "infrared_active_frequencies_cm-1": null, "permittivity_that_each_adds": null, "other_optical_frequencies_cm-1": null, "highest_polar_longitudinal_frequency_cm-1": null}, "structure": {"cell": {"a": 12.972, "b": 6.096, "c": 7.704, "beta": 107.12}, "sites": [["La", "2a", 0, 0, 0], ["La", "4i", 0.305, 0, 0.6628], ["La", "4i", 0.3068, 0, 0.1433], ["Pd", "4h", 0, 0.2457, 0.5], ["O", "4i", 0.0001, 0, 0.669], ["O", "4i", 0.499, 0, 0.6701], ["O", "8j", 0.1536, 0.2477, 0.0773], ["O", "8j", 0.1599, 0.261, 0.5794]], "relaxed_in": "r²SCAN", "starting_structure": "a guess, made by putting other elements into another crystal's structure, and relaxing or resizing it with learned potentials"}, "ground_state": {"method": "r²SCAN", "program": "dft", "energy_above_hull_meV_per_atom": 0, "magnetic_order": "ferromagnetic"}, "notes_on_the_results": {"notes": ["No permittivity is given. In r²SCAN the gap is under 0.3 eV, so the crystal was relaxed again in PBEsol+U, with a U of 3.5 eV on Pd. These results are for that crystal, and the structure that is given is the one from which it began. The new cell is 2.3% smaller. In PBEsol+U the crystal has no gap, so it screens a steady field completely.", "The crystal has no gap in r²SCAN, and a separate run found one of 0.22 eV in HSE06."]}, "run_times": {"this_property": ["PBEsol+U single point (19 atoms, 36 k-points, spin-polarised): 26 s on 4 vCPUs (AMD EPYC).", "PBEsol+U single point (19 atoms, 360 k-points): 18 s on 16 vCPUs (AMD EPYC).", "PBEsol+U relaxation (19 atoms, 144 k-points, 6 steps): 20 s on 16 vCPUs (AMD EPYC).", "PBEsol+U single point with band energies (19 atoms, 360 k-points, bands at 238 k-points): 26 s on 16 vCPUs (AMD EPYC).", "Together these used 19 vCPU-minutes."]}}